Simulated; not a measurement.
{"reaction": "CoCp(CO)2 + HCOOH → Co(HCOO)(CO)2 + CpH", "what": "Protolysis in the gas: the HCOO of HCOOH takes the place of Cp on Co, and that leaves with its H.", "abbreviations": {"CpH": "cyclopentadiene, C5H6", "Cp": "cyclopentadienyl, C5H5", "HCOO": "formate"}, "about": "One reaction of two uncharged molecules in the gas. The first is a precursor for atomic layer or chemical vapour deposition, a fragment of one or the product of its earlier exchanges, and the other a co-reactant, etchant, by-product or radical that it may meet. Such reactions run where doses overlap, and are only analogues of those on a surface. The reaction was listed by rule, so the same pair may react faster in another way, and its molecules may never have been made. Each is taken as a monomer, though some, such as BH3 and many of Al's, dimerise. Formulas show which atoms are joined, and no multiple bonds.", "method": {"program": "PySCF 2.15.1, in Gaussian basis sets with density fitting. Elements beyond Kr have scalar-relativistic core potentials, and lighter ones no relativity.", "search": "The learned potential OrbMol-v2 searched each molecule's shapes, conformers and spins. It sought the path from random guesses with the bonds half made, and by drawing the free molecules together, and followed each saddle down on both sides. Isomers of one complex are taken to interconvert freely.", "structures": "The lowest few forms of each molecule and the lowest path's saddles were relaxed in ωB97X-D3(BJ), in def2-TZVP with def2-SVP on C and H. So were that path's intermediates, and the reactants' complex and the deepest one where the potential binds them by over 34 kJ/mol, in one whole spin. That functional also gave the harmonic vibrations (by finite differences), the dipoles, the Mayer bond orders and the Hirshfeld charges, whose free atoms are spherical, spin-restricted Hartree–Fock ones.", "energies": "Single points on those structures in def2-TZVPD, with no counterpoise correction. ωB97M-V is the main method, and each molecule has the spin that is lowest in it. Open shells are unrestricted, and so is a singlet saddle, pair's complex or molecule with a partly filled d shell, where ωB97X-D3(BJ) finds that lower. Those states were tested for stability only in that functional, from which the others start. The d⁰ molecules of Cr, Ru and Os were tested too, unless a doubt says otherwise, but are taken as open shells only where all four functionals prefer that by 8 kJ/mol or more, since exact exchange favours it. Other singlet molecules are restricted and untested. r²SCAN has no exact exchange, and usually puts barriers too low. Spin–orbit coupling is left out, but for the levels of free O, OH and halogen atoms, which are from separate first-order PBE0 runs in our DFT code.", "CCSD(T)": "On restricted Hartree–Fock orbitals with a frozen core, in def2-TZVPP, plus MP2's change on going to def2-QZVPP. It isn't extrapolated to a complete basis. Transition metals' outer s and p shells, and the d shells of Ga to Br and In to I, are correlated in these valence bases with no counterpoise correction, which overbinds their saddles and complexes (by up to 26 kJ/mol, or 39%, in a few tests in MP2).", "thermal_terms": "Ideal gases at 1 bar, of rigid rotors with unscaled harmonic vibrations, each in one conformer. The entropy of modes under about 100 cm⁻¹ is damped by Grimme's formula. All the methods share these terms.", "rates": "Transition-state theory from the free reactants over each saddle, with Eckart's tunnelling. That is in series with their meeting, as hard spheres 5 Å across, and with the products' parting, by detailed balance with such a meeting (or for a single product, with its falling apart at kT/h). They're forward rates, in the limit of high pressure, with any complex in a steady state. An error of 10 kJ/mol changes one eightfold at 300 °C. The shared entropies' error can be tenfold too, and isn't in the spread."}, "known_errors": ["Against measurements on small molecules, ωB97M-V missed three of our five marks. Its reaction enthalpies are off by 7 kJ/mol on average (8%) in 27 cases with no transition metal, which passed, and by 20 (24%) in 14 with one, which missed. Its 16 rates of abstraction are off threefold on average, which passed. Its 12 other rates are off twentyfold, and their changes between like cases by 106%, which missed. The worst are its only two of transition metals: Ti(NMe2)4 with NH3 is ten million times too slow, for no known reason, and Fe(CO)4 with H2, which changes spin, 20,000 times too fast. Its 20 activation energies are off by 7 kJ/mol (42%), which missed. In that order CCSD(T), which lacks that Ti case, is off by 6%, 16%, elevenfold, eightfold and 21%. Four more cases have no calculated rate. Nearly all the rates are of silanes and germanes, and none is of Mo, W, Ru, Rh or Ir, nor of an exchange between centres, a silylation, an addition to an oxo or a transfer of O.", "In 47 random cases with a rate, most of them small, a separate search from other random starts gave one over ten times higher in 1 (2%), by 300,000 times, and over ten times lower in 2.", "DFT refines only the potential's lowest saddle for a stage, unless that fails. "], "molecules": {"CoCp(CO)2": {"spin": "singlet", "reacting_bonds": ["Co–C 2.06 Å, order 0.51; summed over that group's 5 donor atoms, 2.08"], "charges_e": ["Co -0.00"], "dipole_D": 2.05, "symmetry_number": 1}, "HCOOH": {"spin": "singlet", "reacting_bonds": ["H–O 0.97 Å, order 0.95"], "dipole_D": 1.52, "symmetry_number": 1}, "Co(HCOO)(CO)2": {"spin": "triplet", "other_spins_over_it_kJ_mol": {"singlet, as one determinant that mixes spins (⟨S²⟩ is 0.32 in ωB97M-V), so the pure spin's gap can be twice this": {"ωB97M-V": 29.4, "PW6B95-D3(BJ)": 21.9, "PBE0-D3(BJ)": 26.6, "r²SCAN-D4": 6.0}}, "reacting_bonds": ["Co–O 2.02 Å, order 0.46; summed over that group's 2 donor atoms, 0.80"], "charges_e": ["Co +0.21"], "dipole_D": 2.16, "symmetry_number": 1}, "CpH": {"spin": "singlet", "reacting_bonds": ["H–C 1.11 Å, order 0.92"], "dipole_D": 0.49, "symmetry_number": 2}}, "reaction_enthalpy_at_298_K_kJ_mol": {"ωB97M-V": 46.1, "PW6B95-D3(BJ)": 61.1, "PBE0-D3(BJ)": 64.4, "r²SCAN-D4": 106.8, "CCSD(T)": 130.1, "range": "84.0 kJ/mol, 103% of their mean size", "signs": "agree"}, "of_which_zero_point_kJ_mol": -11.3, "reaction_entropy_at_298_K_J_mol_K": 37.5, "ωB97M-V_reaction_free_energy_at_1_bar_kJ_mol": {"100 °C": 32.4, "200 °C": 29.0, "300 °C": 25.6, "400 °C": 22.2}, "paths": [{"whole_spin": "singlet", "tries": 240, "path": "The lowest found. A lower one may exist.", "stages": [{"saddle_between": "the reactants' complex and the products' complex, by descents in DFT", "imaginary_mode_cm-1": "496i", "enthalpy_over_the_free_reactants_at_298_K_kJ_mol": {"ωB97M-V": 146.9, "PW6B95-D3(BJ)": 147.6, "PBE0-D3(BJ)": 144.9, "r²SCAN-D4": 136.0, "range": "11.6 kJ/mol, 8% of their mean size", "signs": "agree"}, "of_which_zero_point_kJ_mol": -12.5, "entropy_at_298_K_J_mol_K": -169.9, "parting": ["Co–C 2.08 Å, order 0.56; summed over that group's 5 donor atoms, 2.16", "H–O 1.54 Å, order 0.27"], "forming": ["Co–O 2.72 Å, order 0.15", "H–C 1.22 Å, order 0.64"], "charge_on_the_first_reactants_atoms_e": 0.43, "structure_Å": "Co 0.00 0.00 0.00; C -1.16 0.08 1.73; H -0.75 -0.03 2.73; C -1.62 -0.98 0.87; H -1.61 -2.04 1.12; C -2.01 -0.41 -0.35; H -2.38 -0.97 -1.21; C -1.93 1.07 -0.30; H -2.84 1.65 -0.54; C -1.28 1.29 1.01; H -0.98 2.27 1.40; C 1.59 0.73 0.45; O 2.57 1.21 0.74; C 0.76 -1.21 -1.11; O 1.20 -1.98 -1.81; O 1.15 1.23 -2.14; C 0.40 2.02 -2.75; H 0.82 2.53 -3.65; O -0.79 2.31 -2.45; H -1.26 1.52 -1.22"}], "lowest_complexes_found": [{"what": "the products' complex", "enthalpy_over_the_free_reactants_at_298_K_kJ_mol": {"ωB97M-V": 52.2, "PW6B95-D3(BJ)": 61.3, "PBE0-D3(BJ)": 62.3, "r²SCAN-D4": 41.6, "range": "20.7 kJ/mol, 38% of their mean size", "signs": "agree"}, "entropy_at_298_K_J_mol_K": -186.1, "parting": ["Co–C 2.02 Å, order 0.53; summed over that group's 5 donor atoms, 2.56", "H–O 2.32 Å, order 0.00"], "forming": ["Co–O 1.98 Å, order 0.52; summed over that group's 2 donor atoms, 0.64", "H–C 1.10 Å, order 0.93"], "charge_on_the_first_reactants_atoms_e": 0.35}]}, {"whole_spin": "triplet", "tries": 192, "path": "The lowest found. A lower one may exist.", "stages": [{"saddle_between": "the reactants' complex and the products' complex, by descents in DFT", "imaginary_mode_cm-1": "1344i", "enthalpy_over_the_free_reactants_at_298_K_kJ_mol": {"ωB97M-V": 52.0, "PW6B95-D3(BJ)": 61.6, "PBE0-D3(BJ)": 54.1, "r²SCAN-D4": 82.5, "range": "30.5 kJ/mol, 49% of their mean size", "signs": "agree"}, "of_which_zero_point_kJ_mol": -19.4, "entropy_at_298_K_J_mol_K": -143.1, "parting": ["Co–C 2.28 Å, order 0.29; summed over that group's 5 donor atoms, 0.95", "H–O 1.29 Å, order 0.40"], "forming": ["Co–O 2.09 Å, order 0.36; summed over that group's 2 donor atoms, 0.39", "H–C 1.38 Å, order 0.49"], "charge_on_the_first_reactants_atoms_e": 0.17, "spin_on_them": 1.95, "structure_Å": "Co 0.00 0.00 0.00; C -0.92 -0.44 2.50; H -0.59 0.05 3.42; C -0.28 -1.61 1.91; H 0.07 -2.45 2.53; C -1.05 -1.90 0.69; H -0.92 -2.78 0.06; C -2.02 -0.91 0.54; H -2.76 -0.86 -0.26; C -1.92 0.00 1.66; H -2.53 0.90 1.81; C 1.08 -0.90 -1.29; O 1.69 -1.46 -2.07; C -0.67 1.45 -1.04; O -1.10 2.31 -1.65; O 1.54 1.06 0.94; C 2.36 0.39 1.60; H 3.28 0.90 1.96; O 2.25 -0.84 1.90; H 1.03 -1.21 1.75"}]}], "rates": {"whole_spin": "triplet", "°C": [100, 200, 300, 400], "log10_rate_constant_cm3_per_molecule_and_s": {"ωB97M-V": [-21.0, -19.4, -18.4, -17.6], "PW6B95-D3(BJ)": [-22.6, -20.7, -19.4, -18.5], "PBE0-D3(BJ)": [-21.6, -19.9, -18.7, -17.9], "r²SCAN-D4": [-25.6, -23.0, -21.3, -20.1], "range": [4.6, 3.6, 2.9, 2.5]}, "ωB97M-V_log10_chance_per_collision": [-11.5, -10.0, -9.0, -8.3], "ωB97M-V_limited_at_300_°C_by": "a saddle", "ωB97M-V_tunnelling_factor_at_the_highest_saddle": [2.0, 1.6, 1.4, 1.3]}, "doubts": ["Some of these results are doubtful; see the notes after them."], "notes_on_the_results": {"doubts": ["The rate is the triplet path's, which the reactants in their lowest spins can reach only by a change of spin. That crossing wasn't calculated, and can make it far slower.", "The singlet path, which the reactants enter with no crossing, gives a log10 rate constant of -28.6 at 300 °C in ωB97M-V, which is what would remain if they never crossed on the way in."]}, "run_times": ["search over shapes, conformers and spins, with the learned potential OrbMol-v2, 4 runs (5 to 15 atoms): 20 to 104 s each on 4 vCPUs (AMD EPYC, Intel Xeon).", "ωB97X-D3(BJ) relaxations and vibrations, and single points in four functionals, in PySCF, 2 runs (9 to 15 atoms): 1,631 to 2,814 s each on 8 vCPUs (AMD EPYC).", "ωB97X-D3(BJ) relaxations and vibrations, and single points in four functionals, in PySCF, 2 runs (5 to 11 atoms): 63 to 154 s each on 4 vCPUs (AMD EPYC).", "search for a reaction's path, with the learned potential OrbMol-v2, 6 runs (20 atoms): 659 to 1,103 s each on 16 vCPUs (AMD EPYC).", "ωB97X-D3(BJ) saddle search and vibrations, and single points in four functionals, in PySCF, 2 runs (20 atoms): 4,301 to 7,744 s each on 16 vCPUs (AMD EPYC).", "ωB97X-D3(BJ) relaxation of a complex, its vibrations, and single points in four functionals, in PySCF (20 atoms): 1,745 s on 16 vCPUs (AMD EPYC).", "CCSD(T) in a triple-zeta basis, and MP2 in that and a quadruple-zeta one, in PySCF, 2 runs (9 to 15 atoms): 3,223 to 7,735 s each on 32 vCPUs (AMD EPYC).", "CCSD(T) in a triple-zeta basis, and MP2 in that and a quadruple-zeta one, in PySCF (5 atoms): 26 s on 4 vCPUs (AMD EPYC).", "CCSD(T) in a triple-zeta basis, and MP2 in that and a quadruple-zeta one, in PySCF (11 atoms): 295 s on 8 vCPUs (AMD EPYC)."]}